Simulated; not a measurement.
{"material": "amorphous Ge₂₄As₁₉Si₁₃Se₃₄.₃Te₉.₇", "family": "chalcogenide glasses", "design": {"Ge": 24, "As": 19, "Sb": 0, "Si": 13, "Ga": 0, "chalcogens": {"Se": 78, "Te": 22}}, "nominal_atomic_percent": {"Ge": 24, "As": 19, "Si": 13, "Se": 34.32, "Te": 9.68}, "method": "One small cell of this glass, which a learned potential quenched from the melt. r²SCAN-D3 in the DFT code relaxed the atoms without spin, in a cell whose volume the potential had set, and HSE06 was run on the result. A gap lies between a cell's highest filled and lowest empty levels at Γ. The gap without tail states leaves about four orbitals per hundred atoms out of each band. The formation energy is from the elements' crystals, with no correction. The quench is many orders of magnitude faster than any real melt's, and the glass has no hydrogen or pores, so a deposited film may be denser or lighter. This composition may crystallise or unmix when it is really melted. In tests r²SCAN-D3 lowered the potential's resting cells by 20 to 75 meV/atom, so the potential's structures are approximate.", "check_against_measurements": "None of these values has been checked against measurements.", "atoms_in_the_cell": {"As": 16, "Ge": 20, "Se": 28, "Si": 11, "Te": 8}, "shows_crystalline_order": false, "formation_energy_ev_per_atom": -0.078, "r2scan_gap_ev": 0.739, "r2scan_gap_without_tail_states_ev": 1.503, "hse06_gap_ev": 1.064, "hse06_gap_without_tail_states_ev": 1.895, "relaxation": {"converged": true, "steps": 12, "energy_change_ev": -2.329, "largest_force_left_ev_per_angstrom": 0.045}, "structure_from_the_learned_potential": {"cubic_cell_side_angstrom": 13.387, "positions_angstrom": {"As": [[3.359, 0.353, 2.991], [6.91, 3.606, 11.232], [10.436, 12.458, 8.975], [5.467, 12.807, 5.657], [4.306, 2.488, 3.81], [4.017, 1.475, 6.051], [12.705, 0.392, 11.458], [1.113, 6.591, 7.919], [4.68, 4.365, 1.27], [13.243, 5.117, 6.392], [2.049, 0.276, 5.147], [8.453, 13.156, 12.27], [11.174, 0.118, 3.865], [9.482, 12.936, 6.767], [1.368, 8.312, 6.145], [9.947, 3.414, 6.507]], "Ge": [[1.155, 1.171, 1.932], [10.517, 8.342, 2.1], [6.883, 2.486, 4.007], [6.002, 2.743, 13.359], [11.888, 2.685, 12.072], [7.375, 7.673, 13.071], [3.798, 6.04, 8.455], [5.342, 9.137, 10.241], [0.194, 6.307, 11.573], [2.908, 3.492, 11.298], [11.333, 8.082, 4.495], [7.689, 10.292, 4.272], [10.646, 1.015, 1.612], [9.437, 10.498, 6.261], [3.833, 5.455, 12.609], [10.398, 9.956, 8.693], [3.62, 7.729, 2.666], [5.573, 2.089, 9.685], [3.538, 7.521, 5.228], [7.171, 13.376, 7.362]], "Se": [[11.702, 10.235, 5.46], [12.709, 9.611, 9.522], [5.118, 9.056, 6.278], [6.86, 2.332, 7.609], [9.68, 7.051, 5.902], [6.963, 12.638, 3.841], [5.552, 6.705, 11.475], [0.861, 5.859, 2.902], [5.094, 10.565, 12.252], [1.971, 7.23, 13.011], [11.904, 2.058, 7.041], [8.946, 9.625, 10.657], [3.582, 3.52, 8.983], [7.128, 4.978, 4.064], [3.036, 13.117, 10.093], [12.857, 9.182, 1.724], [0.549, 3.984, 10.934], [4.836, 0.647, 13.269], [1.557, 11.334, 13.066], [3.895, 5.356, 6.095], [12.238, 2.778, 1.157], [11.886, 6.185, 13.247], [10.663, 3.767, 4.208], [6.103, 7.82, 2.023], [0.889, 2.679, 4.163], [2.255, 11.527, 6.483], [8.314, 5.518, 0.467], [6.51, 12.136, 9.299]], "Si": [[12.876, 7.367, 9.513], [8.546, 11.832, 10.288], [10.968, 5.541, 7.035], [3.035, 1.124, 11.923], [1.157, 0.23, 12.97], [0.139, 7.122, 1.123], [6.603, 5.573, 1.956], [12.147, 2.121, 4.755], [0.014, 6.88, 4.806], [4.069, 10.838, 5.312], [3.098, 11.19, 11.364]], "Te": [[2.672, 9.34, 9.745], [8.0, 2.031, 1.567], [13.294, 12.417, 2.89], [3.504, 10.401, 2.889], [10.989, 12.494, 13.031], [9.328, 10.72, 2.228], [8.993, 1.988, 10.967], [10.673, 6.093, 9.472]]}}, "structure_relaxed_by_dft": {"cubic_cell_side_angstrom": 13.387, "positions_angstrom": {"As": [[3.362, 0.194, 3.192], [7.137, 3.538, 11.212], [10.451, 12.452, 9.06], [5.596, 12.667, 5.745], [4.281, 2.421, 3.911], [4.2, 1.36, 6.112], [12.445, 0.651, 11.657], [1.177, 6.637, 7.669], [4.682, 4.356, 1.321], [13.323, 5.168, 6.148], [2.088, 0.342, 5.349], [8.429, 12.852, 12.393], [10.944, 0.213, 3.774], [9.546, 12.824, 6.808], [1.549, 8.342, 5.905], [10.109, 3.324, 6.51]], "Ge": [[1.185, 0.75, 2.103], [10.644, 8.225, 1.899], [6.862, 2.377, 4.242], [6.132, 2.834, 13.355], [11.367, 2.953, 11.831], [7.288, 7.781, 13.232], [3.681, 6.08, 8.513], [5.341, 9.25, 10.417], [0.359, 6.389, 11.344], [2.902, 3.636, 11.237], [11.335, 8.141, 4.323], [7.76, 9.777, 4.29], [10.305, 1.28, 1.62], [9.508, 10.332, 6.291], [3.929, 5.452, 12.66], [10.409, 9.974, 8.693], [3.656, 7.749, 2.674], [5.648, 1.974, 9.79], [3.773, 7.461, 5.19], [7.268, 13.207, 7.516]], "Se": [[11.764, 10.224, 5.463], [12.725, 9.695, 9.439], [5.134, 9.062, 6.47], [7.042, 2.19, 7.751], [9.766, 7.0, 5.801], [7.202, 12.195, 4.031], [5.544, 6.753, 11.519], [0.764, 5.851, 2.729], [4.902, 10.67, 12.414], [2.115, 7.248, 12.896], [12.168, 2.003, 6.757], [8.969, 9.43, 10.611], [3.737, 3.576, 9.011], [7.069, 4.848, 4.11], [2.894, 13.287, 10.129], [13.015, 9.239, 1.653], [0.615, 4.058, 10.842], [4.784, 0.812, 13.201], [1.447, 11.643, 13.12], [4.339, 5.433, 6.292], [11.278, 3.254, 0.872], [11.98, 6.442, 12.944], [10.6, 3.825, 4.162], [6.161, 7.827, 2.189], [0.634, 2.682, 3.399], [2.248, 11.681, 6.647], [8.33, 5.63, 0.583], [6.521, 12.136, 9.519]], "Si": [[13.025, 7.477, 9.301], [8.624, 11.661, 10.333], [11.09, 5.503, 6.881], [2.933, 1.304, 11.955], [0.992, 0.537, 13.067], [0.2, 7.208, 1.007], [6.615, 5.583, 2.048], [12.104, 2.133, 4.464], [0.045, 6.983, 4.618], [4.045, 10.828, 5.562], [2.977, 11.353, 11.407]], "Te": [[2.751, 9.556, 9.668], [7.584, 1.467, 1.745], [13.031, 12.281, 3.091], [3.401, 10.351, 3.151], [10.924, 12.615, 13.324], [9.129, 10.425, 1.996], [8.984, 1.683, 11.016], [10.903, 6.136, 9.33]]}}, "run_times": ["a learned potential's quench at 0.5 K/ps in LAMMPS, 4 melts to a run, 4 runs (399 to 401 atoms): 6,719 to 6,916 s each on 4 vCPUs (AMD EPYC).", "a learned potential's quench of 6 small cells in LAMMPS (83 atoms): 254 s on 4 vCPUs (AMD EPYC).", "r²SCAN-D3 relaxation, 6 runs (78 to 84 atoms): 83 to 316 s each on 16 vCPUs (AMD EPYC, Intel Xeon).", "r²SCAN-D3 single point, 6 runs (78 to 84 atoms): 10 to 17 s each on 16 vCPUs (AMD EPYC, Intel Xeon).", "HSE06 single point, 6 runs (78 to 84 atoms): 31 to 65 s each on 16 vCPUs (AMD EPYC, Intel Xeon)."]}